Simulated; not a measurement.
{"material": "P6₃22 CaTa₄O₁₁(11-22) on P-3m1 BaMg₂As₂(10-11)", "family": "junctions of semiconductors and insulators", "design": {"substrate": "BaMg2As2", "film": "CaTa4O11", "fit": 1}, "method": "One abrupt interface between two stoichiometric slabs in vacuum, at 0 K, with the film strained to the substrate. Indices are on the axes of each space group's standard setting. Each crystal was relaxed beforehand in r²SCAN+rVV10 in VASP. The learned potential PET-MAD ranked its faces and endings, and with D3 chose the arrangement, and but for magnetic metals and some other magnets set the film's thinning and inner displacements and each slab's far face, which DFT holds as they are. r²SCAN+rVV10 in our DFT code (PAW, 480 eV, dipole correction) relaxed up to 6 Å on each side of the interface, and the same atoms of each slab alone, for up to three pairs of endings. The values are those of the pair with the highest work of separation less the cost of its two cuts, which is the potential's less what the bare slabs gain in DFT. Band edges are those of the unstrained bulk crystals in HSE06, plus any spin–orbit shift from r²SCAN in VASP, lined up by the atoms' potentials in each slab's middle, and followed to the interface along any field there.", "check_against_measurements": {"summary": "The valence offsets were compared with published measurements on 103 pairs, whatever face was measured, and the conduction offsets on 40, many of them derived from measured gaps. They were 0.91 and 0.93 eV off (root mean square). Half of the valence offsets were within 0.38 eV, but 19 missed by over 1 eV, and the worst by 3.9 eV. Sorted afterwards, those with a face that is said to be made neutral by a partly filled plane, or with a warning of a field, did no better than predicting no change, and those with a gap of over 6 eV were about 1.2 eV off. The work and the dipole are unchecked. About a fifth of the library was added after this comparison: most of its magnets, ordered alloys and semimetals, every crystal of over 24 atoms, and those with Pr, Nd or a noble gas.", "properties": {"valence offset": {"bar": "missed, with a mean error in a change of 0.92 eV, against a bar of 0.35 and 1.76 for predicting no change", "least_change_taken_as_resolved": "0.95 eV"}, "conduction offset": {"bar": "missed, with a mean error in a change of 0.70 eV, against a bar of 0.35 and 1.42 for predicting no change", "least_change_taken_as_resolved": "0.95 eV"}}}, "warnings": ["Only those faces of CaTa₄O₁₁ that have small cells were tried, so it may have one of lower energy.", "Nothing tests how far the two crystals would react in time, or whether this interface could be grown. Other faces, endings or oxygen contents can give very different values."], "caution": "Some of these results are doubtful; see the notes after them.", "substrate": {"formula": "BaMg2As2", "space_group": "P-3m1", "lattice_lengths_A": [4.468, 4.468, 7.729], "face": "(10-11)", "cells_in_the_ending": 1, "outer_planes_before_relaxing": "Mg, BaAs at 0.9 Å, As at 1.2 Å, Mg at 2.0 Å", "on_the_relaxed_bare_face": "each element's outermost atom lies at a depth of 0.0 Å for Mg, 0.4 Å for As and 0.5 Å for Ba", "hse06_gap_eV": 1.57, "r2scan_rvv10_gap_without_spin_orbit_coupling_eV": 1.4, "spin_orbit_coupling_included": true, "bare_ionisation_energy_eV": 3.91, "bare_electron_affinity_eV": 2.34}, "film": {"formula": "CaTa4O11", "space_group": "P6_322", "lattice_lengths_A": [6.202, 6.202, 12.276], "face": "(11-22)", "cells_in_the_ending": 1, "outer_planes_before_relaxing": "O₂, O₃ at 0.5 Å, TaO₃ at 0.9 Å, Ta₂O at 1.2 Å (the cut goes through a plane of O₆, and leaves it partly filled, with O₂)", "on_the_relaxed_bare_face": "each element's outermost atom lies at a depth of 0.0 Å for O, 1.1 Å for Ta and 1.6 Å for Ca", "note": "The lattice lengths are the unstrained crystal's, and the bare levels the strained film's.", "hse06_gap_eV": 4.95, "r2scan_rvv10_gap_without_spin_orbit_coupling_eV": 4.12, "spin_orbit_coupling_included": true, "bare_ionisation_energy_eV": 8.66, "bare_electron_affinity_eV": 3.7}, "fit": "1 cell of CaTa₄O₁₁(11-22) on 4 of BaMg₂As₂(10-11), with [1-100] along [01-1-1], in 154.5 Å² and 364 atoms; the film is strained by +2.7% and +1.8% in the plane and −1.8% along its normal", "values": {"valence_offset_eV": -3.81, "conduction_offset_eV": -0.43, "work_of_separation_J_per_m2": 0.88, "shortest_distance_across_A": 1.95, "interface_dipole_eV": 0.93, "alignment": "staggered (type II), with the lower conduction edge in CaTa₄O₁₁ and the higher valence edge in BaMg₂As₂"}, "standard_errors": {}, "definitions": {"valence_offset_eV": "The film's valence edge less the substrate's.", "conduction_offset_eV": "The film's conduction edge less the substrate's.", "work_of_separation_J_per_m2": "The energy to part the interface into two relaxed slabs, with the film still strained.", "shortest_distance_across_A": "The shortest distance between an atom of the substrate and one of the film.", "interface_dipole_eV": "How far joining raises the film's levels against the substrate's, from where a common vacuum level puts them."}, "search": ["the learned potential PET-MAD, with D3's dispersion, relaxed 64 placings of 2 pairs of endings, and has a work of separation of 0.98 J/m² for this one", "BaMg₂As₂ ends, before relaxing and in one cell of its face, in Mg, BaAs at 0.9 Å, As at 1.2 Å, Mg at 2.0 Å", "CaTa₄O₁₁ ends, before relaxing and in one cell of its face, in O₂, O₃ at 0.5 Å, TaO₃ at 0.9 Å, Ta₂O at 1.2 Å (the cut goes through a plane of O₆, and leaves it partly filled, with O₂)", "CaTa₄O₁₁ is chiral, and the search may have laid it in either hand"], "other_endings": ["in the same DFT with CaTa₄O₁₁ ending in O, O₂ at 0.5 Å, O₃ at 0.9 Å, TaO₂ at 1.3 Å (the cut goes through a plane of TaO₅, and leaves it partly filled, with O), which ranks 0.05 J/m² behind: valence offset −4.09 eV, conduction offset −0.71 eV, dipole +0.94 eV and work of separation 0.90 J/m², with a bare ionisation energy of 8.95 eV for CaTa₄O₁₁ and O–Mg nearest across (its joined cell's furthest atom, of O, moved 2.61 Å; less sure, for a rearranged joined cell and a rearranged bare slab)"], "bonding": "shortest distance across 1.95 Å (O–Mg, the film's atom first); contacts within 1.17 times their covalent radii and 0.7 Å of both atoms' shortest: O–Mg 3.2 per nm² at 1.95–2.19 Å, O–Ba 3.2 per nm² at 2.59–3.03 Å, Ta–As 1.9 per nm² at 2.61–2.92 Å, Ta–Mg 0.6 per nm² at 2.86 Å, Ca–As 1.3 per nm² at 3.21–3.24 Å", "structure": {"cell_A": [[-6.702, 8.643, 0.0], [-11.17, -8.643, 0.0], [0.0, 0.0, 56.0]], "symbols": "Mg As Ba As Mg Mg As Ba As Mg Mg As Ba As Mg Mg As Ba As Mg Mg As Ba As Mg Mg As Ba As Mg Mg As Ba As Mg Mg As Ba As Mg Mg As Ba As Mg Mg As Ba As Mg Mg As Ba As Mg Mg As Ba As Mg Mg As Ba As Mg Mg As Ba As Mg Mg As Ba As Mg Mg As Ba As Mg Mg As Ba As Mg Mg As Ba As Mg Mg As Ba As Mg Mg As Ba As Mg Mg As Ba As Mg Mg As Ba As Mg Mg As Ba As Mg Mg As Ba As Mg Mg As Ba As Mg Mg As Ba As Mg Mg As Ba As Mg Mg As Ba As Mg O O O O O O O O Ta Ta Ta O O O Ca Ca Ta Ta O O O Ta Ta Ta O O O O O O O O O O O O O O O O Ta Ta Ta O O O Ca Ca Ta Ta O O O Ta Ta Ta O O O O O O O O O O O O O O O O Ta Ta Ta O O O Ca Ca Ta Ta O O O Ta Ta Ta O O O O O O O O O O O O O O O O Ta Ta Ta O O O Ca Ca Ta Ta O O O Ta Ta Ta O O O O O O O O O O O O O O O O Ta Ta Ta O O O Ca Ca Ta Ta O O O Ta Ta Ta O O O O O O O O O O O O O O O O Ta Ta Ta O O O Ca Ca Ta Ta O O O Ta Ta Ta O O O O O O O O O O O O O O O O Ta Ta Ta O O O Ca Ca Ta Ta O O O Ta Ta Ta O O O O O O O O", "substrate_atoms": 140, "positions_from_the_learned_potential_A": [[-13.41, 3.12, 6.66], [-11.17, 4.41, 7.05], [-6.7, -1.72, 7.18], [-13.41, 0.69, 7.52], [-11.17, 1.92, 8.37], [-11.17, 4.85, 9.72], [-6.7, -2.49, 10.48], [-4.47, -0.03, 10.75], [-11.17, 2.46, 10.99], [-6.7, -4.9, 11.74], [-6.7, -2.05, 13.2], [-4.47, -0.76, 13.99], [-11.17, 1.71, 14.2], [-6.7, -4.46, 14.4], [-4.47, -3.17, 15.2], [-4.47, -0.32, 16.66], [-11.17, 0.98, 17.45], [-13.4, 3.45, 17.66], [-4.47, -2.73, 17.86], [-6.7, -1.43, 18.66], [-11.17, 1.42, 20.12], [-13.4, 2.71, 20.91], [-11.17, 5.18, 21.12], [-6.7, -0.99, 21.32], [-13.4, 0.3, 22.12], [-13.4, 3.15, 23.58], [-11.16, 4.42, 24.43], [-6.67, -1.75, 24.7], [-13.4, 0.78, 24.77], [-11.22, 1.98, 25.56], [-11.09, 4.97, 27.1], [-6.52, -2.41, 27.98], [-13.8, -0.83, 29.21], [-11.26, 2.43, 28.39], [-6.86, -5.0, 28.57], [-8.94, 3.12, 6.66], [-6.7, 4.41, 7.05], [-2.24, -1.72, 7.18], [-8.94, 0.69, 7.52], [-6.7, 1.92, 8.37], [-6.7, 4.85, 9.72], [-8.94, 6.15, 10.48], [-6.7, 8.62, 10.75], [-6.7, 2.46, 10.99], [-8.94, 3.74, 11.74], [-8.94, 6.6, 13.2], [-6.7, 7.89, 13.99], [-6.7, 1.71, 14.2], [-8.94, 4.18, 14.4], [-6.7, 5.48, 15.2], [-6.7, 8.33, 16.66], [-6.7, 0.98, 17.45], [-8.94, 3.45, 17.66], [-6.7, 5.92, 17.86], [-2.23, -1.43, 18.66], [-6.7, 1.42, 20.12], [-8.94, 2.71, 20.91], [-6.7, 5.18, 21.12], [-2.23, -0.99, 21.32], [-8.94, 0.3, 22.12], [-8.94, 3.15, 23.58], [-6.72, 4.4, 24.32], [-8.9, 6.93, 24.65], [-8.94, 0.76, 24.81], [-6.67, 2.04, 25.65], [-6.6, 4.92, 26.94], [-8.87, 6.14, 27.9], [-9.12, -0.21, 27.92], [-6.42, 2.61, 28.38], [-8.66, 3.67, 28.69], [-4.47, 3.12, 6.66], [-13.4, -4.24, 7.05], [-15.64, -1.72, 7.18], [-4.47, 0.69, 7.52], [-2.24, 1.92, 8.37], [-13.4, -3.8, 9.72], [-15.64, -2.49, 10.48], [-13.41, -0.03, 10.75], [-2.24, 2.46, 10.99], [-4.47, 3.74, 11.74], [-15.64, -2.05, 13.2], [-13.4, -0.76, 13.99], [-2.23, 1.71, 14.2], [-4.47, 4.18, 14.4], [-13.4, -3.17, 15.2], [-13.4, -0.32, 16.66], [-2.23, 0.98, 17.45], [-4.47, 3.45, 17.66], [-13.4, -2.73, 17.86], [-15.64, -1.43, 18.66], [-2.23, 1.42, 20.12], [-4.47, 2.71, 20.91], [-13.4, -3.46, 21.12], [-15.64, -0.99, 21.32], [-4.47, 0.3, 22.12], [-4.47, 3.15, 23.58], [-13.41, -4.23, 24.18], [-15.61, -1.67, 24.5], [-4.48, 0.73, 24.82], [-2.2, 2.0, 25.51], [-13.45, -3.79, 26.75], [-15.64, -2.48, 27.45], [-4.3, 0.17, 28.31], [-2.21, 2.51, 28.03], [-4.13, 4.06, 29.06], [-11.17, -5.52, 6.66], [-8.94, -4.24, 7.05], [-11.17, -1.72, 7.18], [-11.17, -7.96, 7.52], [-8.94, -6.72, 8.37], [-8.94, -3.8, 9.72], [-11.17, -2.49, 10.48], [-8.94, -0.03, 10.75], [-8.94, -6.19, 10.99], [-11.17, -4.9, 11.74], [-11.17, -2.05, 13.2], [-8.94, -0.76, 13.99], [-15.64, 1.71, 14.2], [-11.17, -4.46, 14.4], [-8.94, -3.17, 15.2], [-8.94, -0.32, 16.66], [-15.64, 0.98, 17.45], [-11.17, -5.2, 17.66], [-8.94, -2.73, 17.86], [-11.17, -1.43, 18.66], [-15.64, 1.42, 20.12], [-11.17, -5.94, 20.91], [-8.94, -3.46, 21.12], [-11.17, -0.99, 21.32], [-11.17, -8.35, 22.12], [-11.17, -5.49, 23.58], [-8.92, -4.19, 24.36], [-11.24, -1.71, 24.53], [-11.15, -7.91, 24.76], [-8.93, -6.68, 25.66], [-9.18, -3.81, 26.98], [-11.35, -2.43, 27.59], [-6.65, 8.53, 28.33], [-9.1, -6.18, 28.29], [-11.4, -4.74, 28.88], [-11.3, 0.41, 49.34], [-6.22, -3.32, 49.03], [-13.8, 2.63, 49.03], [-5.59, 0.03, 48.82], [-8.53, 0.16, 48.6], [-11.37, -7.25, 48.39], [-7.66, 7.34, 48.39], [-6.17, 4.85, 48.67], [-12.5, 1.45, 48.26], [-10.14, -0.82, 48.18], [-7.66, -4.05, 48.26], [-14.16, -3.87, 48.17], [-9.0, -2.69, 48.46], [-15.64, -1.55, 47.94], [-4.87, -1.91, 47.73], [-15.99, 0.96, 47.61], [-13.81, -2.07, 47.66], [-6.83, 0.7, 47.72], [-13.68, 0.13, 47.73], [-2.98, 1.74, 47.85], [-11.85, -1.87, 47.97], [-1.39, 0.42, 47.49], [-3.96, 3.25, 47.3], [-6.32, 6.18, 47.54], [-10.93, 0.7, 46.99], [-12.19, 2.94, 47.07], [-8.72, -5.33, 46.97], [-5.69, 2.28, 47.15], [-6.64, -0.79, 46.59], [-6.87, -3.44, 46.57], [-6.47, 8.23, 46.51], [-2.86, -1.1, 46.5], [-8.2, 1.59, 46.32], [-5.0, 4.84, 46.29], [-9.45, -1.06, 46.34], [-7.65, 5.51, 46.18], [-10.86, 5.29, 45.93], [-13.69, -2.29, 45.84], [-3.05, 3.35, 45.7], [-1.36, 1.34, 45.71], [-7.8, -2.02, 45.44], [-12.12, 3.91, 45.44], [-9.72, 0.87, 45.4], [-9.54, -7.26, 45.34], [-10.81, 2.5, 44.97], [-11.08, -4.95, 45.05], [-6.97, 3.44, 45.21], [-11.38, -2.55, 44.89], [-9.13, -5.42, 45.07], [-9.17, 6.27, 45.18], [-9.09, -3.3, 44.93], [-16.41, -1.76, 44.83], [-7.12, -5.37, 44.68], [-15.15, -3.16, 44.62], [-17.45, -0.14, 44.6], [-12.72, -5.87, 44.4], [-6.41, -2.52, 44.26], [-8.08, -0.47, 44.31], [-10.86, -0.23, 44.2], [-7.9, 7.5, 44.18], [-8.91, 4.42, 44.11], [-8.84, 1.77, 43.81], [-13.3, -3.94, 43.89], [-4.9, 4.11, 43.7], [-3.64, -1.84, 43.62], [-11.62, -7.28, 43.48], [-11.62, 4.26, 43.47], [-3.02, 2.05, 43.31], [-6.2, 1.85, 43.18], [-9.2, -5.75, 43.1], [-16.31, -0.02, 43.01], [-14.75, -2.11, 43.0], [-9.92, 3.26, 42.93], [-7.65, 0.58, 42.7], [-5.26, -2.5, 42.71], [-11.81, -2.05, 42.68], [-6.28, -0.84, 42.27], [-13.3, 0.25, 42.31], [-2.39, -0.12, 42.3], [-13.55, 2.75, 42.3], [-11.32, -0.11, 42.29], [-4.6, 2.74, 42.3], [-11.21, 1.89, 42.28], [-11.89, -5.18, 42.33], [-9.34, -0.14, 41.93], [-10.53, -6.58, 41.89], [-12.92, -3.5, 41.9], [-14.95, -0.63, 41.68], [-8.55, 2.66, 41.6], [-10.14, 4.73, 41.6], [-6.38, -3.57, 41.49], [-3.36, 4.07, 41.42], [-4.33, 1.04, 41.29], [-4.32, -1.63, 41.13], [-15.5, 1.27, 41.13], [-11.58, -7.98, 40.98], [-5.85, 3.36, 40.9], [-13.83, -2.08, 40.76], [-7.13, 0.82, 40.75], [-16.41, -1.39, 40.59], [-8.42, 7.05, 40.46], [-11.42, -0.55, 40.38], [-11.82, -3.47, 40.29], [-10.26, -5.55, 40.28], [-5.44, -0.18, 40.21], [-9.87, 5.78, 39.99], [-7.48, 2.7, 39.99], [-7.32, -5.49, 39.96], [-8.49, 4.36, 39.56], [-8.81, -3.19, 39.6], [-4.61, 5.08, 39.58], [-9.06, -0.7, 39.59], [-6.84, -3.55, 39.58], [-6.82, 7.94, 39.58], [-6.73, -1.56, 39.57], [-14.1, 0.02, 39.62], [-4.85, -3.58, 39.21], [-12.75, -1.38, 39.18], [-15.13, 1.71, 39.18], [-10.46, -4.07, 38.96], [-4.07, -0.78, 38.88], [-5.65, 1.29, 38.88], [-8.59, 1.64, 38.78], [-16.75, 0.63, 38.71], [-6.54, 6.24, 38.58], [-6.53, 3.57, 38.41], [-11.01, -2.18, 38.41], [-13.8, -2.78, 38.26], [-1.37, -0.09, 38.19], [-9.34, -5.52, 38.04], [-9.35, 6.02, 38.04], [-11.92, -4.83, 37.87], [-3.93, 3.61, 37.75], [-6.93, -4.0, 37.66], [-14.04, 1.74, 37.58], [-12.48, -0.35, 37.57], [-7.65, 5.02, 37.49], [-5.38, 2.34, 37.27], [-2.99, -0.74, 37.28], [-9.54, -0.29, 37.24], [-4.01, 0.92, 36.84], [-11.02, 2.01, 36.88], [-11.29, -7.01, 36.87], [-11.27, 4.5, 36.87], [-9.05, 1.65, 36.86], [-13.5, -4.15, 36.87], [-8.94, 3.65, 36.85], [-9.62, -3.42, 36.9], [-7.07, 1.62, 36.5], [-8.26, -4.83, 36.46], [-10.64, -1.74, 36.47], [-12.68, 1.13, 36.24], [-6.28, 4.42, 36.17], [-7.86, 6.49, 36.16], [-4.1, -1.81, 36.06], [-12.26, -2.82, 35.99], [-13.23, -5.85, 35.86], [-2.04, 0.13, 35.69], [-13.22, 3.02, 35.69], [-9.34, -6.16, 35.46], [-14.75, -3.47, 35.44], [-11.59, -0.34, 35.31], [-4.94, 2.56, 35.3], [-14.17, 0.46, 35.09], [-17.32, 0.26, 34.93], [-9.13, 1.22, 34.93], [-9.51, -1.72, 34.92], [-7.83, -3.77, 34.89], [-3.22, 1.63, 34.81], [-7.56, 7.54, 34.59], [-5.16, 4.49, 34.56], [-4.93, -3.74, 34.43], [-6.17, 6.13, 34.21], [-6.46, -1.29, 34.35], [-13.47, -1.72, 34.22], [-6.7, 1.15, 34.22], [-4.42, -1.76, 34.06], [-15.7, 1.12, 34.06], [-4.41, 0.2, 34.11], [-11.81, 1.8, 34.21], [-2.49, -1.86, 33.7], [-10.49, 0.43, 33.78], [-12.83, 3.53, 33.7], [-7.99, -2.23, 33.8], [-1.91, 0.93, 33.45], [-3.45, 3.12, 33.52], [-6.32, 3.48, 33.25], [-14.49, 2.51, 33.22], [-15.38, -0.58, 33.12], [-4.21, 5.41, 32.82], [-8.66, -0.45, 33.04], [-11.51, -0.92, 32.79], [-10.23, -7.0, 32.42], [-6.84, -3.4, 32.63], [-6.98, 7.82, 32.62], [-9.43, -3.19, 32.67], [-12.58, -3.25, 32.59], [-4.71, -1.96, 32.16], [-11.89, 3.16, 32.09], [-10.04, 1.44, 32.16], [-5.4, 6.83, 32.08], [-13.95, -4.39, 31.91], [-0.87, 1.11, 31.92], [-7.11, 1.54, 31.8], [-12.81, -5.88, 31.43], [-8.72, 3.77, 30.86], [-8.97, -5.24, 31.34], [-8.98, 6.25, 31.18], [-6.53, 3.43, 31.35], [-10.81, -2.49, 31.7], [-6.65, 5.38, 31.35], [-7.07, -1.12, 30.81], [-4.71, 3.37, 30.99], [-6.01, -2.89, 30.78], [-8.39, 0.19, 31.22], [-10.44, 2.9, 30.82], [-14.08, -3.49, 30.31], [-16.15, -1.04, 30.51], [-1.47, 0.05, 30.54], [-9.85, -1.19, 30.7], [-10.85, -3.97, 30.59], [-11.05, 4.85, 30.42], [-7.12, -4.32, 30.39], [-9.08, 1.38, 29.93]], "relaxed_positions_A": [[-13.41, 3.12, 6.66], [-11.17, 4.41, 7.05], [-6.7, -1.72, 7.18], [-13.41, 0.69, 7.52], [-11.17, 1.92, 8.37], [-11.17, 4.85, 9.72], [-6.7, -2.49, 10.48], [-4.47, -0.03, 10.75], [-11.17, 2.46, 10.99], [-6.7, -4.9, 11.74], [-6.7, -2.05, 13.2], [-4.47, -0.76, 13.99], [-11.17, 1.71, 14.2], [-6.7, -4.46, 14.4], [-4.47, -3.17, 15.2], [-4.47, -0.32, 16.66], [-11.17, 0.98, 17.45], [-13.4, 3.45, 17.66], [-4.47, -2.73, 17.86], [-6.7, -1.43, 18.66], [-11.17, 1.42, 20.12], [-13.4, 2.71, 20.91], [-11.17, 5.18, 21.12], [-6.7, -0.99, 21.32], [-13.4, 0.3, 22.12], [-13.4, 3.15, 23.58], [-11.16, 4.43, 24.44], [-6.68, -1.73, 24.65], [-13.41, 0.77, 24.8], [-11.21, 1.98, 25.54], [-11.07, 4.99, 27.08], [-6.48, -2.38, 28.04], [-13.83, -0.72, 29.13], [-11.23, 2.48, 28.38], [-6.85, -4.99, 28.56], [-8.94, 3.12, 6.66], [-6.7, 4.41, 7.05], [-2.24, -1.72, 7.18], [-8.94, 0.69, 7.52], [-6.7, 1.92, 8.37], [-6.7, 4.85, 9.72], [-8.94, 6.15, 10.48], [-6.7, 8.62, 10.75], [-6.7, 2.46, 10.99], [-8.94, 3.74, 11.74], [-8.94, 6.6, 13.2], [-6.7, 7.89, 13.99], [-6.7, 1.71, 14.2], [-8.94, 4.18, 14.4], [-6.7, 5.48, 15.2], [-6.7, 8.33, 16.66], [-6.7, 0.98, 17.45], [-8.94, 3.45, 17.66], [-6.7, 5.92, 17.86], [-2.23, -1.43, 18.66], [-6.7, 1.42, 20.12], [-8.94, 2.71, 20.91], [-6.7, 5.18, 21.12], [-2.23, -0.99, 21.32], [-8.94, 0.3, 22.12], [-8.94, 3.15, 23.58], [-6.72, 4.4, 24.35], [-8.9, 6.94, 24.62], [-8.93, 0.75, 24.83], [-6.67, 2.04, 25.62], [-6.6, 4.95, 26.95], [-8.87, 6.17, 27.91], [-9.11, -0.18, 27.94], [-6.45, 2.63, 28.48], [-8.7, 3.72, 28.68], [-4.47, 3.12, 6.66], [-13.4, -4.24, 7.05], [-15.64, -1.72, 7.18], [-4.47, 0.69, 7.52], [-2.24, 1.92, 8.37], [-13.4, -3.8, 9.72], [-15.64, -2.49, 10.48], [-13.41, -0.03, 10.75], [-2.24, 2.46, 10.99], [-4.47, 3.74, 11.74], [-15.64, -2.05, 13.2], [-13.4, -0.76, 13.99], [-2.23, 1.71, 14.2], [-4.47, 4.18, 14.4], [-13.4, -3.17, 15.2], [-13.4, -0.32, 16.66], [-2.23, 0.98, 17.45], [-4.47, 3.45, 17.66], [-13.4, -2.73, 17.86], [-15.64, -1.43, 18.66], [-2.23, 1.42, 20.12], [-4.47, 2.71, 20.91], [-13.4, -3.46, 21.12], [-15.64, -0.99, 21.32], [-4.47, 0.3, 22.12], [-4.47, 3.15, 23.58], [-13.4, -4.21, 24.21], [-15.62, -1.66, 24.5], [-4.48, 0.72, 24.86], [-2.2, 2.03, 25.52], [-13.46, -3.75, 26.77], [-15.65, -2.45, 27.49], [-4.26, 0.2, 28.29], [-2.21, 2.54, 28.06], [-4.14, 4.08, 29.05], [-11.17, -5.52, 6.66], [-8.94, -4.24, 7.05], [-11.17, -1.72, 7.18], [-11.17, -7.96, 7.52], [-8.94, -6.72, 8.37], [-8.94, -3.8, 9.72], [-11.17, -2.49, 10.48], [-8.94, -0.03, 10.75], [-8.94, -6.19, 10.99], [-11.17, -4.9, 11.74], [-11.17, -2.05, 13.2], [-8.94, -0.76, 13.99], [-15.64, 1.71, 14.2], [-11.17, -4.46, 14.4], [-8.94, -3.17, 15.2], [-8.94, -0.32, 16.66], [-15.64, 0.98, 17.45], [-11.17, -5.2, 17.66], [-8.94, -2.73, 17.86], [-11.17, -1.43, 18.66], [-15.64, 1.42, 20.12], [-11.17, -5.94, 20.91], [-8.94, -3.46, 21.12], [-11.17, -0.99, 21.32], [-11.17, -8.35, 22.12], [-11.17, -5.49, 23.58], [-8.93, -4.19, 24.39], [-11.25, -1.7, 24.54], [-11.16, -7.91, 24.79], [-8.93, -6.68, 25.64], [-9.22, -3.81, 26.98], [-11.34, -2.4, 27.68], [-6.67, 8.56, 28.28], [-9.08, -6.18, 28.31], [-11.39, -4.74, 28.88], [-11.3, 0.42, 49.34], [-6.23, -3.31, 49.03], [-13.81, 2.65, 49.02], [-5.6, 0.04, 48.81], [-8.54, 0.17, 48.6], [-11.38, -7.24, 48.39], [-7.66, 7.35, 48.39], [-6.18, 4.86, 48.67], [-12.51, 1.46, 48.26], [-10.14, -0.8, 48.18], [-7.67, -4.04, 48.26], [-14.17, -3.86, 48.16], [-9.01, -2.68, 48.46], [-15.65, -1.53, 47.94], [-4.88, -1.9, 47.72], [-15.99, 0.98, 47.6], [-13.82, -2.06, 47.65], [-6.84, 0.71, 47.71], [-13.69, 0.14, 47.73], [-2.99, 1.75, 47.84], [-11.86, -1.86, 47.97], [-1.4, 0.43, 47.48], [-3.97, 3.26, 47.3], [-6.33, 6.19, 47.54], [-10.94, 0.71, 46.99], [-12.2, 2.95, 47.06], [-8.73, -5.32, 46.96], [-5.7, 2.29, 47.14], [-6.65, -0.78, 46.59], [-6.88, -3.42, 46.57], [-6.48, 8.24, 46.51], [-2.87, -1.09, 46.5], [-8.21, 1.6, 46.31], [-5.0, 4.86, 46.28], [-9.46, -1.05, 46.33], [-7.66, 5.53, 46.18], [-10.87, 5.3, 45.92], [-13.7, -2.28, 45.84], [-3.06, 3.37, 45.7], [-1.37, 1.36, 45.71], [-7.81, -2.01, 45.43], [-12.13, 3.92, 45.44], [-9.73, 0.88, 45.4], [-9.55, -7.25, 45.33], [-10.82, 2.51, 44.97], [-11.09, -4.94, 45.04], [-6.98, 3.45, 45.2], [-11.39, -2.54, 44.88], [-9.14, -5.41, 45.07], [-9.18, 6.28, 45.18], [-9.1, -3.29, 44.93], [-16.42, -1.75, 44.83], [-7.13, -5.36, 44.68], [-15.16, -3.15, 44.61], [-17.46, -0.12, 44.6], [-12.73, -5.86, 44.4], [-6.42, -2.51, 44.26], [-8.09, -0.46, 44.3], [-10.87, -0.22, 44.2], [-7.91, 7.51, 44.17], [-8.92, 4.43, 44.11], [-8.85, 1.78, 43.81], [-13.31, -3.93, 43.88], [-4.91, 4.12, 43.69], [-3.65, -1.83, 43.61], [-11.63, -7.27, 43.47], [-11.63, 4.27, 43.47], [-3.03, 2.06, 43.3], [-6.21, 1.86, 43.18], [-9.21, -5.74, 43.09], [-16.32, -0.01, 43.01], [-14.76, -2.1, 43.0], [-9.93, 3.27, 42.92], [-7.66, 0.59, 42.7], [-5.27, -2.49, 42.7], [-11.82, -2.03, 42.67], [-6.29, -0.83, 42.27], [-13.3, 0.27, 42.31], [-2.4, -0.11, 42.29], [-13.56, 2.76, 42.3], [-11.33, -0.1, 42.29], [-4.61, 2.75, 42.3], [-11.22, 1.9, 42.28], [-11.9, -5.17, 42.33], [-9.35, -0.13, 41.92], [-10.54, -6.57, 41.89], [-12.92, -3.48, 41.89], [-14.96, -0.61, 41.67], [-8.56, 2.67, 41.6], [-10.15, 4.74, 41.59], [-6.39, -3.55, 41.49], [-3.37, 4.08, 41.42], [-4.34, 1.05, 41.29], [-4.33, -1.62, 41.12], [-15.51, 1.28, 41.12], [-11.59, -7.97, 40.98], [-5.86, 3.37, 40.9], [-13.84, -2.07, 40.76], [-7.14, 0.83, 40.75], [-16.42, -1.38, 40.59], [-8.43, 7.07, 40.46], [-11.43, -0.54, 40.37], [-11.83, -3.45, 40.29], [-10.27, -5.54, 40.28], [-5.45, -0.17, 40.2], [-9.87, 5.79, 39.98], [-7.49, 2.71, 39.99], [-7.33, -5.48, 39.95], [-8.5, 4.38, 39.55], [-8.82, -3.18, 39.59], [-4.61, 5.09, 39.58], [-9.07, -0.68, 39.58], [-6.85, -3.54, 39.57], [-6.83, 7.95, 39.58], [-6.74, -1.54, 39.56], [-14.11, 0.03, 39.61], [-4.86, -3.57, 39.21], [-12.76, -1.37, 39.17], [-15.14, 1.72, 39.18], [-10.47, -4.06, 38.96], [-4.07, -0.77, 38.88], [-5.66, 1.3, 38.87], [-8.6, 1.65, 38.77], [-16.75, 0.64, 38.7], [-6.55, 6.25, 38.57], [-6.54, 3.58, 38.41], [-11.02, -2.17, 38.4], [-13.81, -2.77, 38.26], [-1.38, -0.07, 38.18], [-9.35, -5.51, 38.04], [-9.36, 6.03, 38.03], [-11.93, -4.82, 37.87], [-3.94, 3.62, 37.74], [-6.94, -3.99, 37.66], [-14.05, 1.75, 37.57], [-12.49, -0.34, 37.56], [-7.66, 5.03, 37.49], [-5.39, 2.35, 37.26], [-3.0, -0.73, 37.27], [-9.55, -0.28, 37.24], [-4.02, 0.93, 36.83], [-11.03, 2.02, 36.87], [-11.3, -7.0, 36.86], [-11.28, 4.52, 36.86], [-9.06, 1.66, 36.86], [-13.51, -4.13, 36.86], [-8.95, 3.66, 36.85], [-9.63, -3.41, 36.89], [-7.08, 1.63, 36.49], [-8.27, -4.82, 36.46], [-10.65, -1.73, 36.46], [-12.69, 1.14, 36.24], [-6.29, 4.43, 36.16], [-7.87, 6.5, 36.16], [-4.11, -1.8, 36.06], [-12.27, -2.8, 35.98], [-13.24, -5.84, 35.85], [-2.05, 0.14, 35.69], [-13.23, 3.04, 35.69], [-9.33, -6.15, 35.48], [-14.76, -3.49, 35.45], [-11.6, -0.33, 35.33], [-4.95, 2.57, 35.31], [-14.17, 0.47, 35.11], [-17.33, 0.27, 34.94], [-9.14, 1.23, 34.95], [-9.54, -1.68, 34.91], [-7.87, -3.72, 34.93], [-3.22, 1.63, 34.79], [-7.58, 7.55, 34.57], [-5.18, 4.48, 34.52], [-4.93, -3.73, 34.41], [-6.18, 6.14, 34.2], [-6.46, -1.31, 34.33], [-13.48, -1.72, 34.2], [-6.7, 1.16, 34.19], [-4.45, -1.77, 34.03], [-15.72, 1.12, 34.05], [-4.41, 0.21, 34.12], [-11.82, 1.79, 34.23], [-2.5, -1.84, 33.7], [-10.49, 0.41, 33.79], [-12.82, 3.52, 33.69], [-8.0, -2.24, 33.77], [-1.89, 0.93, 33.46], [-3.47, 3.12, 33.52], [-6.31, 3.5, 33.25], [-14.49, 2.51, 33.24], [-15.39, -0.57, 33.14], [-4.2, 5.43, 32.84], [-8.64, -0.43, 33.07], [-11.5, -0.92, 32.81], [-10.23, -6.99, 32.46], [-6.88, -3.43, 32.64], [-6.98, 7.82, 32.61], [-9.47, -3.14, 32.67], [-12.59, -3.23, 32.56], [-4.73, -1.94, 32.15], [-11.89, 3.15, 32.1], [-10.05, 1.42, 32.19], [-5.42, 6.82, 32.08], [-13.97, -4.38, 31.89], [-0.87, 1.11, 31.9], [-7.12, 1.56, 31.81], [-12.81, -5.87, 31.46], [-8.72, 3.8, 30.87], [-8.96, -5.21, 31.37], [-8.97, 6.26, 31.14], [-6.51, 3.4, 31.29], [-10.85, -2.5, 31.65], [-6.61, 5.37, 31.33], [-7.1, -1.13, 30.88], [-4.67, 3.36, 31.03], [-6.02, -2.9, 30.73], [-8.4, 0.2, 31.24], [-10.42, 2.89, 30.82], [-14.1, -3.49, 30.31], [-16.15, -1.01, 30.54], [-1.49, 0.05, 30.55], [-9.86, -1.16, 30.71], [-10.81, -4.02, 30.61], [-11.05, 4.84, 30.44], [-7.09, -4.35, 30.4], [-9.12, 1.41, 29.97]], "largest_force_eV_per_A": 0.018}, "notes_on_the_results": {"warnings": ["CaTa₄O₁₁'s bare levels, and so the dipole, are those of its partly filled plane, and may be far from a real surface's. So may the line-up, where the crystals hardly bond.", "The joined cell has rearranged, moving an atom of Ba in BaMg₂As₂ by 1.4 Å and an atom of O in CaTa₄O₁₁ by 1.6 Å, and another search could end elsewhere."]}, "run_times": ["structure search with the learned potential PET-MAD and D3 (364 atoms): 1,715 s on 16 vCPUs (AMD EPYC).", "r²SCAN+rVV10 potentials and edges of a bulk crystal in our DFT code, 2 runs (5 to 32 atoms): 4 to 14 s each on 16 vCPUs (AMD EPYC).", "HSE06 band edges of a bulk crystal in our DFT code (5 atoms): 6 s on 16 vCPUs (AMD EPYC).", "HSE06 band edges of a bulk crystal in our DFT code (32 atoms): 20 s on 60 vCPUs (AMD EPYC).", "r²SCAN+rVV10 relaxation of a slab in our DFT code, 2 runs (364 atoms): 1,277 to 1,857 s each on 60 vCPUs (Intel Xeon).", "r²SCAN+rVV10 single point of a slab in our DFT code, 2 runs (364 atoms): 402 to 550 s each on 60 vCPUs (Intel Xeon).", "r²SCAN+rVV10 relaxation of a slab in our DFT code, 3 runs (140 to 224 atoms): 337 to 854 s each on 16 vCPUs (Intel Xeon).", "r²SCAN+rVV10 single point of a slab in our DFT code, 3 runs (140 to 224 atoms): 235 to 282 s each on 16 vCPUs (Intel Xeon).", "r²SCAN+rVV10 relaxation of a slab in our DFT code, with no result as it stopped with an error, 2 runs: 570 to 591 s each on 16 vCPUs (Intel Xeon).", "r²SCAN+rVV10 single point of a slab in our DFT code, with no result as it stopped with an error, 2 runs: 490 to 576 s each on 16 vCPUs (Intel Xeon)."]}